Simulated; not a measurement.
{"subject": "Diffusion of F as an interstitial along the Σ3 (111)[1-10] symmetric tilt boundary of IrAl (CsCl type)", "series": ["Interstitials diffusing along the Σ3 (111)[1-10] symmetric tilt boundary of IrAl (CsCl type), in which the moving element changes", "Diffusion of F as an interstitial along grain boundaries of IrAl (CsCl type), in which the boundary changes"], "method": "Plane-wave PAW r²SCAN, at a cutoff of 570 eV, with no spin–orbit coupling, zero-point energy, tunnelling or entropy. The periodic cell has 128 sites and one defect, 8.5 Å from its images. Its size is fixed, as are the atoms at its second boundary, 14.5 Å away. The perfect crystal's cell has 128 sites, and meshes that are about as dense. The perfect crystal's lowest form was also relaxed in r²SCAN in a cell of 432 sites. That changes its lowest energy by -0.21 eV in r²SCAN, and the segregation energies count from there. PBEsol and RPBE take r²SCAN's change. The perfect crystal's barriers are still the smaller cell's. A learned potential proposed the defect's forms and the hops between them, some of several atoms at once, within about 4.5 Å of the boundary. An optimiser of ours then relaxed on r²SCAN's forces the forms that might be lowest, and the forms and saddles of the lowest routes, aiming at 0.03 eV/Å, on 6 k-points and with a Gaussian smearing of 0.25 eV. Those runs had no spin. Hops in which atoms pass from site to site in a ring round the cell, or that take an antisite about half its width from the rest of the defect, were left out. Each relaxed hop was traced from end to end, in steps that move no atom by more than about 1 Å, so a short one may have no points but its ends and its top. No frequencies were calculated. Each energy is a single point on 32 k-points, with a search for lower electronic states, extrapolated from a smearing of 0.15 eV. There the program solves a few k-points and interpolates to the rest, and the search's trials take a coarser mesh. The other methods are such single points on r²SCAN's deciding structures, on 32 k-points, scaled to their own volume of IrAl: PBEsol (510 eV, lengths × 0.9984) and RPBE (510 eV, lengths × 1.0128). Lengths, charges and moments are r²SCAN's. A route is a chain of hops that carries F on without end, at least partly along the named direction, and its migration barrier is its highest point over that defect's lowest form. Each migration barrier counts from the lowest state in its own cell, so where the boundary binds the mover it can have a higher one than the crystal and still carry more.", "known_errors": "In random cases without a gap, a second search, twice as hard and on another potential, changed the easiest direction's value by 0.03 eV on average (2% of the mean value), and by over 0.1 eV in 4 of 32, and the other direction's by 0.02 eV on average (1% of the mean value), and by over 0.1 eV in 3 of 32. In tests, mostly of metals' grain boundaries, a new search in a cell of about twice the area changed the easiest direction's value by 0.15 eV on average (8% of the mean value), and by over 0.1 eV in 7 of 12, and the other direction's by 0.13 eV on average (6% of the mean value), and by over 0.1 eV in 3 of 11. One ordered boundary or interface at 0 K isn't a real one, which is more disordered and has many routes. Perfect IrAl is barely stable against vacancies, and in r²SCAN slightly unstable. ", "lab_check": "Too few measurements could be compared to pass or fail our migration barriers in conducting compounds. The mean error of r²SCAN was 1.56 eV for 3 loosely measured activation energies of guests in films of TiN (205% of their size, with all of ours too high). Such measurements disagree widely, and a film may have open gaps between its grains.", "clean_boundary": {"method": "r²SCAN", "crystal": "CsCl type", "sigma": 3, "disorientation_deg": 60.0, "energy_J_m2": 1.556, "excess_volume_A": 0.63, "work_of_separation_J_m2": 3.53, "roomiest_hole_radius_A": 2.11, "roomiest_hole_radius_in_the_bulk_A": 1.67, "repeat_in_coincidence_cells": 1, "found_by": "A search of 949 trials on interatomic potentials, ranked by the learned PET-MAD, varied the grains' slide, the boundary's number of atoms and its repeat, at the crystal's composition. r²SCAN relaxed the lowest candidates, and this is the lowest of those that ended soundly, or the simplest that ties with it."}, "doubts": ["Some of these results are doubtful; see the notes after them."], "in_the_perfect_crystal": [{"defect": "F as an interstitial", "searched": {"PET-MAD": {"starts": 23, "forms": 2, "paths": 30}, "r²SCAN": {"forms": 2, "paths": 2, "further_tops_looked_at": 1}}, "forms": [{"form": "A", "F": {"neighbours_A": {"Al": [1.78, 1.78]}, "next_atom_beyond_those_A": 2.22, "Voronoi_volume_A3": 9.9, "Bader_charge_e": -0.99}, "over_the_lowest_form_eV": {"r²SCAN": 0.0}}, {"form": "B", "F": {"neighbours_A": {"Al": [1.76, 1.76]}, "next_atom_beyond_those_A": 2.35, "Voronoi_volume_A3": 9.9, "Bader_charge_e": -1.01}, "over_the_lowest_form_eV": {"r²SCAN": 0.01}}], "main_hops": [{"hop": 1, "between_forms": ["A", "A"], "atoms_that_move_A": [["F", 0.74]], "F_at_the_top": {"neighbours_A": {"Al": [1.76, 1.76]}, "next_atom_beyond_those_A": 2.37, "Voronoi_volume_A3": 9.9, "Bader_charge_e": -1.01}, "top_over_its_two_ends_eV": {"r²SCAN": [0.01, 0.01]}, "top_over_the_lowest_form_eV": {"r²SCAN": 0.01}}, {"hop": 2, "between_forms": ["A", "A"], "atoms_that_move_A": [["F", 1.59]], "F_at_the_top": {"neighbours_A": {"Al": [1.74, 2.29, 2.3], "Ir": [2.05, 2.05]}, "next_atom_beyond_those_A": 2.8, "Voronoi_volume_A3": 9.9, "Bader_charge_e": -0.94}, "top_over_its_two_ends_eV": {"r²SCAN": [0.49, 0.49]}, "top_over_the_lowest_form_eV": {"r²SCAN": 0.49}}], "lowest_route_in_any_direction": {"hops_in_a_repeat": 3, "repeat_A": 2.99, "highest_hop": 2, "migration_barrier_eV": {"r²SCAN": 0.49, "PBEsol": 0.39, "RPBE": 0.4}}}], "at_the_boundary": [{"defect": "F as an interstitial", "searched": {"PET-MAD": {"starts": 42, "forms": 5, "paths": 78}, "r²SCAN": {"forms": 2, "paths": 5, "further_tops_looked_at": 8}}, "forms": [{"form": "A", "F": {"height_A": 0.44, "neighbours_A": {"Al": [1.88, 2.07], "Ir": [2.35]}, "next_atom_beyond_those_A": 2.91, "Voronoi_volume_A3": 15.9, "Bader_charge_e": -0.96}, "atoms_between_sites": ["F", "Ir"], "host_atoms_well_off_their_sites": 1, "over_the_lowest_form_eV": {"r²SCAN": 0.0}}, {"form": "B", "F": {"height_A": 0.0, "neighbours_A": {"Al": [1.78]}, "next_atom_beyond_those_A": 2.3, "Voronoi_volume_A3": 13.2, "Bader_charge_e": -0.9}, "atoms_between_sites": ["Al", "F"], "over_the_lowest_form_eV": {"r²SCAN": 0.94}}], "main_hops": [{"hop": 1, "between_forms": ["B", "B"], "atoms_that_move_A": [["Al", 1.18], ["F", 0.82]], "F_at_the_top": {"height_A": 0.46, "neighbours_A": {"Al": [1.85, 1.92]}, "next_atom_beyond_those_A": 2.46, "Voronoi_volume_A3": 12.0, "Bader_charge_e": -0.98}, "top_over_its_two_ends_eV": {"r²SCAN": [0.06, 0.06]}, "top_over_the_lowest_form_eV": {"r²SCAN": 1.0}}, {"hop": 2, "between_forms": ["B", "B"], "atoms_that_move_A": [["F", 1.47]], "F_at_the_top": {"height_A": 0.0, "neighbours_A": {"Al": [1.71], "Ir": [2.21, 2.21]}, "next_atom_beyond_those_A": 2.93, "Voronoi_volume_A3": 13.9, "Bader_charge_e": -0.87}, "top_over_its_two_ends_eV": {"r²SCAN": [0.1, 0.1]}, "top_over_the_lowest_form_eV": {"r²SCAN": 1.03}}, {"hop": 3, "between_forms": ["B", "B"], "atoms_that_move_A": [["F", 1.94]], "F_at_the_top": {"height_A": 0.49, "neighbours_A": {"Al": [1.75]}, "next_atom_beyond_those_A": 2.3, "Voronoi_volume_A3": 12.4, "Bader_charge_e": -0.94}, "top_over_its_two_ends_eV": {"r²SCAN": [0.14, 0.14]}, "top_over_the_lowest_form_eV": {"r²SCAN": 1.08}}], "lowest_route_along_[1-10]": {"hops_in_a_repeat": 4, "repeat_A": {"[1-10]": 4.23, "[11-2]": 0.0}, "highest_hop": 3, "migration_barrier_eV": {"r²SCAN": 1.08, "PBEsol": 1.01, "RPBE": 1.07}}, "lowest_route_along_[11-2]": {"hops_in_a_repeat": 4, "repeat_A": {"[1-10]": 2.12, "[11-2]": 3.67}, "highest_hop": 3, "migration_barrier_eV": {"r²SCAN": 1.08, "PBEsol": 1.01, "RPBE": 1.07}}}], "result": {"in the perfect crystal": {"migration_barrier_eV": {"r²SCAN": 0.49, "PBEsol": 0.39, "RPBE": 0.4}}, "along [1-10]": {"migration_barrier_eV": {"r²SCAN": 1.08, "PBEsol": 1.01, "RPBE": 1.07}}, "along [11-2]": {"migration_barrier_eV": {"r²SCAN": 1.08, "PBEsol": 1.01, "RPBE": 1.07}}, "segregation_energy_eV_negative_if_bound": {"r²SCAN": -3.79, "PBEsol": -3.47, "RPBE": -3.5}, "easiest_top_over_the_lowest_state_in_the_perfect_crystal_eV": {"r²SCAN": -2.71, "PBEsol": -2.46, "RPBE": -2.42}, "easiest_direction_less_the_perfect_crystal_eV": {"r²SCAN": 0.58, "PBEsol": 0.62, "RPBE": 0.67}, "agreement": "The methods agree on the sign. In r²SCAN, PBEsol and RPBE the migration barrier is higher along the boundary. They span 0.09 eV, or 13% of the largest.", "with_the_segregation_energy_counted": {"about": "That difference plus the segregation energy is the change in the activation energy of the flux that this defect carries, while it's dilute and in equilibrium with the perfect crystal. A strongly bound one soon fills its sites, and then gains less. Another defect may carry more.", "easiest_direction_less_the_perfect_crystal_eV": {"r²SCAN": -3.21, "PBEsol": -2.85, "RPBE": -2.83}, "agreement": "The methods agree on the sign. In r²SCAN, PBEsol and RPBE that flux has a lower activation energy along the boundary. They span 0.38 eV, or 12% of the largest."}, "log10_rates": {"about": "The common logarithm of (kT/h) exp(−E/kT), per second, with that migration barrier as E. The prefactor is assumed, and entropies and correlation are left out, so it may be off by a few powers of ten. It's for a defect that is already there.", "at_100_C": {"easiest direction": {"r²SCAN": -1.7, "PBEsol": -0.8, "RPBE": -1.6, "spread": 0.9}, "perfect crystal": {"r²SCAN": 6.3, "PBEsol": 7.6, "RPBE": 7.5, "spread": 1.3}}, "at_400_C": {"easiest direction": {"r²SCAN": 5.1, "PBEsol": 5.6, "RPBE": 5.1, "spread": 0.5}, "perfect crystal": {"r²SCAN": 9.5, "PBEsol": 10.2, "RPBE": 10.2, "spread": 0.7}}}}, "structures": {"of": "F as an interstitial, at the boundary, relaxed in r²SCAN", "cell_A": [[8.4672, 0.0, 0.0], [4.2336, 7.3328, 0.0], [0.0, 0.0, 28.9184]], "boundary_at_z_A": 14.46, "symbols": "Al Ir Al Al Ir Al Ir Al Al Ir Al Ir Al Al Ir Al Ir Al Al Ir Ir Al Ir Al Ir Al Ir Al Ir Al Ir Al Ir Al Ir Al Ir Al Ir Al Ir Al Ir Al Ir Al Ir Ir Al Ir Al Ir Al Ir Al Ir Al Ir Al Ir Al Ir Al Ir Al Ir Al Ir Al Ir Al Ir Al Ir Ir Al Ir Al Ir Al Ir Al Ir Al Ir Al Ir Al Ir Al Ir Al Ir Al Ir Al Ir Al Ir Al Ir Ir Al Ir Al Ir Al Ir Al Ir Al Ir Al Ir Al Ir Al Ir Al Ir Al Ir Al Ir Al Ir Al Ir F", "lowest_form_A": [[3.18, 0.61, 0.0], [3.18, 3.06, 1.29], [1.06, 1.83, 1.96], [1.06, 1.83, 26.96], [3.18, 3.06, 27.63], [5.29, 4.28, 0.0], [5.29, 6.72, 1.29], [3.18, 5.5, 1.96], [3.18, 5.5, 26.96], [5.29, 6.72, 27.63], [7.41, 0.61, 0.0], [7.41, 3.06, 1.29], [5.29, 1.83, 1.96], [5.29, 1.83, 26.96], [7.41, 3.06, 27.63], [9.53, 4.28, 0.0], [9.53, 6.72, 1.29], [7.41, 5.5, 1.96], [7.41, 5.5, 26.96], [9.53, 6.72, 27.63], [3.17, 0.62, 2.95], [3.17, 3.07, 3.77], [1.06, 1.86, 4.63], [3.17, 0.64, 5.47], [3.17, 3.09, 6.34], [1.06, 1.87, 7.19], [3.17, 0.66, 8.04], [3.17, 3.1, 8.91], [1.06, 1.89, 9.74], [3.17, 0.69, 10.75], [3.17, 3.11, 11.41], [1.04, 1.87, 12.37], [3.23, -1.97, 14.45], [3.23, 3.45, 14.39], [3.08, 0.39, 15.85], [1.08, 1.78, 16.42], [3.19, 2.96, 17.42], [3.19, 0.56, 18.29], [1.08, 1.78, 19.17], [3.19, 3.0, 19.97], [3.19, 0.57, 20.89], [1.07, 1.8, 21.72], [3.18, 3.02, 22.57], [3.18, 0.59, 23.46], [1.06, 1.81, 24.28], [3.18, 3.04, 25.15], [3.18, 0.6, 25.97], [5.29, 4.29, 2.95], [5.29, 6.74, 3.77], [3.17, 5.52, 4.63], [5.29, 4.3, 5.46], [5.28, 6.76, 6.34], [3.17, 5.54, 7.18], [5.29, 4.32, 8.03], [5.28, 6.78, 8.91], [3.17, 5.56, 9.7], [5.27, 4.33, 10.61], [5.28, 6.8, 11.42], [3.19, 5.52, 12.38], [5.33, 4.36, 13.09], [5.11, 6.69, 14.48], [5.31, 4.24, 15.78], [3.21, 5.43, 16.52], [5.28, 6.66, 17.52], [5.28, 4.2, 18.29], [3.19, 5.44, 19.18], [5.3, 6.68, 20.02], [5.3, 4.23, 20.89], [3.18, 5.46, 21.73], [5.3, 6.69, 22.58], [5.3, 4.25, 23.46], [3.18, 5.48, 24.29], [5.3, 6.71, 25.15], [5.29, 4.27, 25.97], [7.41, 0.62, 2.95], [7.41, 3.07, 3.77], [5.29, 1.86, 4.63], [7.4, 0.64, 5.46], [7.4, 3.09, 6.33], [5.28, 1.87, 7.2], [7.4, 0.66, 8.03], [7.4, 3.1, 8.92], [5.28, 1.89, 9.76], [7.4, 0.68, 10.6], [7.39, 3.12, 11.42], [5.18, 1.86, 12.53], [7.37, 0.63, 13.09], [7.39, 2.82, 14.48], [7.4, 0.55, 15.83], [5.27, 1.78, 16.5], [7.43, 2.99, 17.49], [7.43, 0.56, 18.31], [5.3, 1.78, 19.17], [7.42, 3.0, 20.0], [7.42, 0.57, 20.89], [5.3, 1.8, 21.73], [7.42, 3.02, 22.58], [7.42, 0.59, 23.46], [5.3, 1.81, 24.28], [7.41, 3.04, 25.15], [7.41, 0.6, 25.97], [9.52, 4.29, 2.95], [9.52, 6.74, 3.77], [7.41, 5.52, 4.62], [9.52, 4.3, 5.46], [9.52, 6.76, 6.34], [7.4, 5.54, 7.16], [9.51, 4.32, 8.03], [9.52, 6.78, 8.92], [7.4, 5.56, 9.69], [9.52, 4.33, 10.61], [9.52, 6.8, 11.43], [7.42, 5.65, 12.14], [9.54, 4.27, 13.1], [9.85, 6.55, 14.48], [9.57, 4.23, 15.8], [7.43, 5.42, 16.81], [9.56, 6.67, 17.51], [9.56, 4.21, 18.29], [7.42, 5.45, 19.25], [9.54, 6.68, 20.01], [9.54, 4.23, 20.89], [7.42, 5.46, 21.77], [9.54, 6.69, 22.58], [9.54, 4.25, 23.46], [7.41, 5.48, 24.29], [9.53, 6.71, 25.15], [9.53, 4.27, 25.97], [3.75, 1.69, 14.02]], "top_of_the_easiest_route_A": [[3.18, 0.61, 0.0], [3.18, 3.06, 1.29], [1.06, 1.83, 1.96], [1.06, 1.83, 26.96], [3.18, 3.06, 27.63], [5.29, 4.28, 0.0], [5.29, 6.72, 1.29], [3.18, 5.5, 1.96], [3.18, 5.5, 26.96], [5.29, 6.72, 27.63], [7.41, 0.61, 0.0], [7.41, 3.06, 1.29], [5.29, 1.83, 1.96], [5.29, 1.83, 26.96], [7.41, 3.06, 27.63], [9.53, 4.28, 0.0], [9.53, 6.72, 1.29], [7.41, 5.5, 1.96], [7.41, 5.5, 26.96], [9.53, 6.72, 27.63], [3.18, 0.62, 2.96], [3.18, 3.07, 3.78], [1.06, 1.85, 4.66], [3.18, 0.63, 5.48], [3.18, 3.08, 6.37], [1.06, 1.86, 7.22], [3.18, 0.64, 8.07], [3.18, 3.09, 8.96], [1.06, 1.87, 9.78], [3.18, 0.65, 10.66], [3.17, 3.09, 11.48], [1.06, 1.87, 12.48], [3.2, 0.65, 13.18], [3.36, 3.12, 14.36], [3.24, 0.53, 15.73], [1.07, 1.72, 16.63], [3.16, 3.02, 17.43], [3.19, 0.57, 18.25], [1.06, 1.8, 19.16], [3.18, 3.03, 19.96], [3.18, 0.59, 20.85], [1.06, 1.81, 21.72], [3.18, 3.04, 22.55], [3.18, 0.59, 23.44], [1.06, 1.82, 24.27], [3.18, 3.05, 25.14], [3.18, 0.6, 25.95], [5.29, 4.28, 2.96], [5.29, 6.73, 3.78], [3.18, 5.51, 4.65], [5.29, 4.3, 5.48], [5.29, 6.74, 6.37], [3.18, 5.53, 7.22], [5.3, 4.31, 8.07], [5.3, 6.76, 8.96], [3.18, 5.53, 9.78], [5.3, 4.32, 10.64], [5.3, 6.77, 11.48], [3.18, 5.55, 12.48], [5.3, 4.33, 13.11], [5.3, 6.61, 14.43], [5.3, 4.24, 15.79], [3.18, 5.47, 16.42], [5.29, 6.68, 17.43], [5.3, 4.24, 18.27], [3.18, 5.47, 19.13], [5.29, 6.69, 19.96], [5.29, 4.25, 20.85], [3.18, 5.48, 21.7], [5.29, 6.7, 22.55], [5.29, 4.26, 23.44], [3.18, 5.49, 24.26], [5.29, 6.71, 25.14], [5.29, 4.27, 25.95], [7.41, 0.62, 2.96], [7.41, 3.07, 3.78], [5.29, 1.85, 4.65], [7.41, 0.63, 5.48], [7.41, 3.08, 6.37], [5.3, 1.86, 7.22], [7.41, 0.64, 8.07], [7.41, 3.09, 8.96], [5.3, 1.88, 9.78], [7.42, 0.65, 10.66], [7.43, 3.09, 11.49], [5.3, 1.86, 12.46], [7.4, 0.64, 13.18], [7.23, 3.11, 14.36], [7.34, 0.52, 15.73], [5.29, 1.8, 16.43], [7.43, 3.02, 17.43], [7.4, 0.58, 18.25], [5.29, 1.8, 19.13], [7.41, 3.03, 19.96], [7.41, 0.59, 20.85], [5.29, 1.81, 21.7], [7.41, 3.04, 22.55], [7.41, 0.59, 23.44], [5.29, 1.82, 24.26], [7.41, 3.05, 25.14], [7.41, 0.6, 25.95], [9.53, 4.28, 2.96], [9.53, 6.73, 3.78], [7.41, 5.51, 4.65], [9.53, 4.3, 5.48], [9.53, 6.74, 6.37], [7.41, 5.53, 7.22], [9.53, 4.31, 8.07], [9.53, 6.76, 8.95], [7.41, 5.53, 9.78], [9.53, 4.32, 10.65], [9.53, 6.79, 11.45], [7.42, 5.55, 12.48], [9.54, 4.39, 13.13], [9.53, 6.69, 14.47], [9.53, 4.37, 15.75], [7.4, 5.47, 16.42], [9.53, 6.69, 17.47], [9.53, 4.25, 18.26], [7.41, 5.47, 19.13], [9.53, 6.69, 19.97], [9.53, 4.25, 20.85], [7.41, 5.48, 21.7], [9.53, 6.7, 22.55], [9.53, 4.26, 23.44], [7.41, 5.49, 24.26], [9.53, 6.71, 25.14], [9.52, 4.27, 25.95], [1.01, 2.22, 14.95]]}, "notes_on_the_results": {"doubts": ["For F as an interstitial, at the boundary: its lowest form also has Ir of the clean cell over 0.7 Å from any site, as when the guest pushes an atom aside or takes its place. Its routes don't pass that form, so its barriers assume equilibrium between the forms, and leaving it may take more."]}, "run_times": ["search for forms and paths on the learned potential PET-MAD, 2 runs (129 atoms): 48 to 631 s each on 16 vCPUs (AMD EPYC).", "r²SCAN relaxations of forms, paths and saddles in the DFT code, 23 runs (129 atoms): 115 to 14,402 s each on 8 vCPUs (AMD EPYC, AMD EPYC 9755, Intel Xeon).", "search for forms and paths on the learned potential PET-MAD, 15 runs (129 atoms): 3 to 777 s each on 8 vCPUs (AMD EPYC, Intel Xeon).", "r²SCAN relaxations of forms, paths and saddles in the DFT code (129 atoms): 2,822 s on 32 vCPUs (AMD EPYC).", "r²SCAN single point, with a search for lower electronic states, in the DFT code, 8 runs (129 to 433 atoms): 42 to 105 s each on one H100.", "PBEsol stresses of the perfect crystal, for its lattice, in the DFT code (2 atoms): 8 s on 16 vCPUs (AMD EPYC).", "PBEsol single point, with a search for lower electronic states, in the DFT code, 5 runs (129 atoms): 22 to 29 s each on one H100.", "RPBE stresses of the perfect crystal, for its lattice, in the DFT code (2 atoms): 8 s on 16 vCPUs (AMD EPYC).", "RPBE single point, with a search for lower electronic states, in the DFT code, 3 runs (129 atoms): 24 to 27 s each on one H100.", "r²SCAN single point, with a search for lower electronic states, in the DFT code (128 atoms): 44 s on one H200.", "PBEsol single point, with a search for lower electronic states, in the DFT code, 3 runs (128 to 129 atoms): 115 to 403 s each on 16 vCPUs (AMD EPYC, Intel Xeon, Intel Xeon 6975P-C).", "RPBE single point, with a search for lower electronic states, in the DFT code, 5 runs (128 to 129 atoms): 110 to 663 s each on 16 vCPUs (AMD EPYC, Intel Xeon, Intel Xeon Platinum 8488C).", "r²SCAN single point, with a search for lower electronic states, in the DFT code, 5 runs (128 to 129 atoms): 233 to 379 s each on 16 vCPUs (AMD EPYC).", "r²SCAN relaxation (129 atoms): 102 s on 8 vCPUs (AMD EPYC).", "r²SCAN relaxation (433 atoms): 24 s on one H100."]}